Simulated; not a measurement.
{"reaction": "InCl2F + HCl → InCl3 + HF", "what": "Protolysis in the gas: the Cl of HCl takes the place of F on In, and that leaves with its H.", "about": "One reaction of two uncharged molecules in the gas. The first is a precursor for atomic layer or chemical vapour deposition, a fragment of one or the product of its earlier exchanges, and the other a co-reactant, etchant, by-product or radical that it may meet. Such reactions run where doses overlap, and are only analogues of those on a surface. The reaction was listed by rule, so the same pair may react faster in another way, and its molecules may never have been made. Each is taken as a monomer, though some, such as BH3 and many of Al's, dimerise. Formulas show which atoms are joined, and no multiple bonds.", "method": {"program": "PySCF 2.15.1, in Gaussian basis sets with density fitting. Elements beyond Kr have scalar-relativistic core potentials, and lighter ones no relativity.", "search": "The learned potential OrbMol-v2 searched each molecule's shapes, conformers and spins. It sought the path from random guesses with the bonds half made, and by drawing the free molecules together, and followed each saddle down on both sides. Isomers of one complex are taken to interconvert freely.", "structures": "The lowest few forms of each molecule and the lowest path's saddles were relaxed in ωB97X-D3(BJ), in def2-TZVP with def2-SVP on C and H. So were that path's intermediates, and the reactants' complex and the deepest one where the potential binds them by over 34 kJ/mol, in one whole spin. That functional also gave the harmonic vibrations (by finite differences), the dipoles, the Mayer bond orders and the Hirshfeld charges, whose free atoms are spherical, spin-restricted Hartree–Fock ones.", "energies": "Single points on those structures in def2-TZVPD, with no counterpoise correction. ωB97M-V is the main method, and each molecule has the spin that is lowest in it. Open shells are unrestricted, and so is a singlet saddle, pair's complex or molecule with a partly filled d shell, where ωB97X-D3(BJ) finds that lower. Those states were tested for stability only in that functional, from which the others start. The d⁰ molecules of Cr, Ru and Os were tested too, unless a doubt says otherwise, but are taken as open shells only where all four functionals prefer that by 8 kJ/mol or more, since exact exchange favours it. Other singlet molecules are restricted and untested. r²SCAN has no exact exchange, and usually puts barriers too low. Spin–orbit coupling is left out, but for the levels of free O, OH and halogen atoms, which are from separate first-order PBE0 runs in our DFT code.", "CCSD(T)": "On restricted Hartree–Fock orbitals with a frozen core, in def2-TZVPP, plus MP2's change on going to def2-QZVPP. It isn't extrapolated to a complete basis. Transition metals' outer s and p shells, and the d shells of Ga to Br and In to I, are correlated in these valence bases with no counterpoise correction, which overbinds their saddles and complexes (by up to 26 kJ/mol, or 39%, in a few tests in MP2).", "thermal_terms": "Ideal gases at 1 bar, of rigid rotors with unscaled harmonic vibrations, each in one conformer. The entropy of modes under about 100 cm⁻¹ is damped by Grimme's formula. All the methods share these terms.", "rates": "Transition-state theory from the free reactants over each saddle, with Eckart's tunnelling. That is in series with their meeting, as hard spheres 5 Å across, and with the products' parting, by detailed balance with such a meeting (or for a single product, with its falling apart at kT/h). They're forward rates, in the limit of high pressure, with any complex in a steady state. An error of 10 kJ/mol changes one eightfold at 300 °C. The shared entropies' error can be tenfold too, and isn't in the spread."}, "known_errors": ["Against measurements on small molecules, ωB97M-V missed three of our five marks. Its reaction enthalpies are off by 7 kJ/mol on average (8%) in 27 cases with no transition metal, which passed, and by 20 (24%) in 14 with one, which missed. Its 16 rates of abstraction are off threefold on average, which passed. Its 12 other rates are off twentyfold, and their changes between like cases by 106%, which missed. The worst are its only two of transition metals: Ti(NMe2)4 with NH3 is ten million times too slow, for no known reason, and Fe(CO)4 with H2, which changes spin, 20,000 times too fast. Its 20 activation energies are off by 7 kJ/mol (42%), which missed. In that order CCSD(T), which lacks that Ti case, is off by 6%, 16%, elevenfold, eightfold and 21%. Four more cases have no calculated rate. Nearly all the rates are of silanes and germanes, and none is of Mo, W, Ru, Rh or Ir, nor of an exchange between centres, a silylation, an addition to an oxo or a transfer of O.", "In 47 random cases with a rate, most of them small, a separate search from other random starts gave one over ten times higher in 1 (2%), by 300,000 times, and over ten times lower in 2.", "DFT refines only the potential's lowest saddle for a stage, unless that fails. "], "molecules": {"InCl2F": {"spin": "singlet", "reacting_bonds": ["In–F 1.93 Å, order 0.88"], "charges_e": ["In +0.77"], "dipole_D": 0.97, "symmetry_number": 2}, "HCl": {"spin": "singlet", "reacting_bonds": ["H–Cl 1.28 Å, order 0.99"], "dipole_D": 1.26, "symmetry_number": 1}, "InCl3": {"spin": "singlet", "reacting_bonds": ["In–Cl 2.28 Å, order 1.06"], "charges_e": ["In +0.67"], "dipole_D": 0.01, "symmetry_number": 6}, "HF": {"spin": "singlet", "reacting_bonds": ["H–F 0.93 Å, order 0.97"], "dipole_D": 1.9, "symmetry_number": 1}}, "reaction_enthalpy_at_298_K_kJ_mol": {"ωB97M-V": -53.2, "PW6B95-D3(BJ)": -55.6, "PBE0-D3(BJ)": -58.8, "r²SCAN-D4": -50.1, "CCSD(T)": -56.2, "range": "8.7 kJ/mol, 16% of their mean size", "signs": "agree"}, "of_which_zero_point_kJ_mol": 4.9, "reaction_entropy_at_298_K_J_mol_K": -13.3, "ωB97M-V_reaction_free_energy_at_1_bar_kJ_mol": {"100 °C": -48.1, "200 °C": -46.6, "300 °C": -45.2, "400 °C": -43.7}, "paths": [{"whole_spin": "singlet", "tries": 64, "path": "The lowest found. A lower one may exist.", "stages": [{"no_barrier": "On the potential the free reactants can fall together into the products' complex with no barrier. ωB97X-D3(BJ) single points at 20 places on that approach, from +0 to -113 kJ/mol over those molecules in their lowest spins, show none over 4 kJ/mol, though one between two of them wouldn't show, and that functional and basis tend to bind more than ωB97M-V does."}], "lowest_complexes_found": [{"what": "the products' complex", "enthalpy_over_the_free_reactants_at_298_K_kJ_mol": {"ωB97M-V": -94.5, "PW6B95-D3(BJ)": -91.6, "PBE0-D3(BJ)": -96.0, "r²SCAN-D4": -94.8, "range": "4.4 kJ/mol, 5% of their mean size", "signs": "agree"}, "entropy_at_298_K_J_mol_K": -125.9, "parting": ["In–F 2.39 Å, order 0.21", "H–Cl 2.38 Å, order 0.07"], "forming": ["In–Cl 2.33 Å, order 0.92", "H–F 0.95 Å, order 0.89"], "charge_on_the_first_reactants_atoms_e": 0.02}, {"what": "the reactants' complex", "enthalpy_over_the_free_reactants_at_298_K_kJ_mol": {"ωB97M-V": -43.9, "PW6B95-D3(BJ)": -40.9, "PBE0-D3(BJ)": -44.0, "r²SCAN-D4": -48.7, "range": "7.8 kJ/mol, 18% of their mean size", "signs": "agree"}, "entropy_at_298_K_J_mol_K": -127.1, "parting": ["In–F 1.98 Å, order 0.73", "H–Cl 1.31 Å, order 0.89"], "forming": ["In–Cl 2.70 Å, order 0.35", "H–F 1.90 Å, order 0.05"], "charge_on_the_first_reactants_atoms_e": -0.17}]}], "rates": {"no_saddle": "The methods enter only by the reaction's free energy, so their agreement says nothing of the rate's error.", "°C": [100, 200, 300, 400], "log10_rate_constant_cm3_per_molecule_and_s": {"hard spheres": [-9.4, -9.3, -9.3, -9.3]}, "ωB97M-V_log10_chance_per_collision": [0.0, 0.0, 0.0, 0.0], "ωB97M-V_limited_at_300_°C_by": "the reactants' meeting, so this is only a ceiling, and the need to line up can make the real rate far lower"}, "run_times": ["search over shapes, conformers and spins, with the learned potential OrbMol-v2, 4 runs (2 to 4 atoms): 10 to 14 s each on 4 vCPUs (AMD EPYC, Intel Xeon).", "ωB97X-D3(BJ) relaxations and vibrations, and single points in four functionals, in PySCF, 2 runs (4 atoms): 55 to 74 s each on 8 vCPUs (AMD EPYC, Intel Xeon).", "ωB97X-D3(BJ) relaxations and vibrations, and single points in four functionals, in PySCF, 2 runs (2 atoms): 8 to 10 s each on 4 vCPUs (AMD EPYC).", "search for a reaction's path, with the learned potential OrbMol-v2 (6 atoms): 81 s on 16 vCPUs (Intel Xeon).", "ωB97X-D3(BJ) single points along a path, in PySCF (6 atoms): 160 s on 8 vCPUs (Intel Xeon).", "ωB97X-D3(BJ) relaxation of a complex, its vibrations, and single points in four functionals, in PySCF, 2 runs (6 atoms): 201 to 225 s each on 8 vCPUs (Intel Xeon).", "CCSD(T) in a triple-zeta basis, and MP2 in that and a quadruple-zeta one, in PySCF, 2 runs (4 atoms): 85 to 120 s each on 8 vCPUs (AMD EPYC, Intel Xeon).", "CCSD(T) in a triple-zeta basis, and MP2 in that and a quadruple-zeta one, in PySCF, 2 runs (2 atoms): 4 s each on 4 vCPUs (AMD EPYC)."]}